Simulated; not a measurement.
{"series": "Ordered monolayers: R–PO(OH)₂ → RPO₃H* + ½ H₂; bare W(110); 4.72 molecules per nm²", "what_changes": "the tail", "about": "These values are gathered from the members' own records, and the series may have further members that aren't given here. A pair of members is compared in the methods that have both. The methods disagree on it if two put it in opposite orders, each by more than any stated margin, and it's otherwise too close to tell if one is within that margin. Signs are counted likewise. A percentage is null where the mean size is within the margin. Agreement between methods doesn't show that they're right.", "quantities": [{"quantity": "the energy of the equation, per molecule, in eV", "methods_and_checks": ["Plane-wave PAW DFT in VASP 6.6.1, at 0 K with no vibrations. rev-vdW-DF2 relaxed the structures, and r²SCAN+rVV10, optB88-vdW and BEEF-vdW are single points on those. These calculations missed our marks against measured monolayers, as their changes of work function are off by 69 to 87%, mostly too negative, and their energies are unchecked. A second, harder search of 55 random layers found a packing over 0.1 eV lower for 3 of them, by up to 0.3 eV (16%). It moved their changes of work function, which depend strongly on the packing, by about 0.14 eV (12%) on average, and by up to 1.6 eV."], "members": [{"member": "R = ethyl", "rev-vdW-DF2": -2.94, "r²SCAN+rVV10": -3.17, "optB88-vdW": -3.08, "BEEF-vdW": -2.34}, {"member": "R = butyl", "r²SCAN+rVV10": -3.33, "optB88-vdW": -3.31, "BEEF-vdW": -2.49}, {"member": "R = phenyl", "rev-vdW-DF2": -3.21, "optB88-vdW": -3.43, "BEEF-vdW": -2.54}, {"member": "R = benzyl", "rev-vdW-DF2": -3.0, "r²SCAN+rVV10": -3.24, "optB88-vdW": -3.26, "BEEF-vdW": -2.23}, {"member": "R = octyl", "rev-vdW-DF2": -3.43, "r²SCAN+rVV10": -3.68, "optB88-vdW": -3.78, "BEEF-vdW": -2.76}, {"member": "R = 11-aminoundecyl", "rev-vdW-DF2": -3.83, "r²SCAN+rVV10": -4.07, "optB88-vdW": -4.31, "BEEF-vdW": -3.13}, {"member": "R = 11-hydroxyundecyl", "rev-vdW-DF2": -3.78, "r²SCAN+rVV10": -4.02, "optB88-vdW": -4.25, "BEEF-vdW": -3.08}, {"member": "R = undec-10-enyl", "rev-vdW-DF2": -3.7, "r²SCAN+rVV10": -3.95, "optB88-vdW": -4.14, "BEEF-vdW": -2.99}, {"member": "R = undecyl", "rev-vdW-DF2": -3.69, "r²SCAN+rVV10": -3.93, "optB88-vdW": -4.14, "BEEF-vdW": -3.0}, {"member": "R = 12,12,12-trifluorododecyl", "rev-vdW-DF2": -3.81, "r²SCAN+rVV10": -4.1, "optB88-vdW": -4.34, "BEEF-vdW": -3.08}, {"member": "R = biphenyl-4-yl", "rev-vdW-DF2": -3.6, "r²SCAN+rVV10": -3.86, "optB88-vdW": -3.95, "BEEF-vdW": -2.78}, {"member": "R = dodecyl", "rev-vdW-DF2": -3.81, "r²SCAN+rVV10": -4.05, "optB88-vdW": -4.3, "BEEF-vdW": -3.09}, {"member": "R = octadecyl", "rev-vdW-DF2": -4.3, "r²SCAN+rVV10": -4.54, "optB88-vdW": -5.0, "BEEF-vdW": -3.5}]}, {"quantity": "the change of work function, in eV"}]}